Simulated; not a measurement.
{"film": "amorphous In–Ga–Zn oxide (In:Ga:Zn = 3:1:1)", "defect": "one Cl in place of an O", "series": "Cl atoms in place of O in amorphous In–Ga–Zn oxide (In:Ga:Zn = 3:1:1), from site to site", "method": "Plane-wave PAW DFT in our DFT code, at the one k-point (¼, ¼, ¼) and at the film's own fixed lattice. r²SCAN found the structures, with the middle of a smooth cutoff at 330 eV in the searches and then at 540 eV. HSE06, DD-PBE0 and HISS are single points at those structures, at 510 eV. DD-PBE0 has 1/ε∞ = 0.26 of exact exchange, by the film's calculated ε∞, and HISS is a double range-separated hybrid. An even number of electrons was relaxed without spin, and then tested for a lower magnetic state in r²SCAN, but not in the hybrids. \"HSE06, relaxed\" is no single point, but has each structure converged again in HSE06. At each charge DFT relaxed starting structures about the site. Where a first round of those gave a form of the wanted sort, with an even number of electrons, a learned potential proposed more. The lowest form of that sort was taken, which needn't be the lowest in the cell. Where hops were searched, it then settled, step by step, into any lower minimum that it reaches with its charge kept, either over less than 0.2 eV or, if that minimum is no hop away, by a way no higher than its lowest hop. The film wasn't annealed about it. At +1 it's the ion Cl⁻ at the chosen O's site, or within 2.5 Å of it. At −1, r²SCAN searched for a form that traps two further electrons on metals, of which one lies within 4.2 Å of that site or of the ion. Where there is none, or the level (+1/−1) lies over the conduction edge, it's a shallow donor as far as this search shows, and any such trap is at most metastable. Its starts had the ion at or beside its site, so that form and level are for an ion that has had no time to diffuse away. Parting into a neutral vacancy and a distant ion is often lower, and is estimated apart, where both were calculated. That adds the vacancy's formation energy to that of the added ion that is its cell's lowest in r²SCAN, with no interaction or barrier. Charge 0 wasn't searched, since all three traps of one electron that we tested gave it to the band in a larger cell. A hop moves the defect by over 1.5 Å, or changes which anions are bonded to each other. It keeps its charge all the way, and in r²SCAN has a barrier back of at least 0.15 eV. Ways on which the charge leaves for a band weren't aimed at, and don't count. A move of under 2.5 Å counts only if the ion both loses a metal and gains one. Changing places with an O was hardly searched. A hop may only cross the void that it's in, and leaving that can take several times as much, so the lowest doesn't show how mobile it is. Its hops were aimed at places between the film's atoms. Most leave its own site vacant, though an O may move in. Those by way of a second vacancy, which may be far lower, weren't searched. A hop's barrier is r²SCAN's highest saddle over the start, with no zero-point energy or correction for images. Where it has several, those within 0.1 eV of that one were tested too, and some lower ones, as where its prefactor is large. Its rate adds the waiting time over any of them that lengthens the wait by a quarter or more in some method. An untested one may still be the slowest. A rate is along that one way, and counts no time in any minimum but the start. A hop's end may fall further. A single hop may be undone, so these aren't the activation energies of diffusion. Climbing-image nudged elastic bands (NEBs) ran towards the likeliest neighbouring minima. A saddle was sought at each hump, and any that converged was relaxed down both sides, until saddles, or NEBs with no hump, joined the two ends, or a few rounds had run. The lowest hops found are given, with each sort of end in turn. Rates are from harmonic transition-state theory with quantum modes and no thermal expansion, times Skodje and Truhlar's tunnelling factor for a parabolic barrier. A prefactor is one saddle's rate divided by exp(−barrier/kT), so it includes the zero-point energy, which the barrier leaves out. Every method's rate has r²SCAN's prefactor, in which any other mode within 15 cm⁻¹ of zero counts as 15. The modes are the whole cell's, at the lower cutoff. Structures and charges are r²SCAN's. A way that was still unjoined after a few rounds of NEBs was dropped, unless those put it under every joined hop, in which case more were run. In, Ga and Zn count as bonded to O, F or N within 2.65, 2.35 and 2.5 Å, and to Cl within 0.35 more. Two anions are bonded within 2.1 Å, or 2.3 with Cl. A metal's count of O leaves out an added O₂. Its bond to O is broken or made if it passes that length by 0.15 Å on both sides.", "film's_making": "The film is modelled by 8 cubic, periodic and stoichiometric cells of 168 atoms, with no surface and no hydrogen of their own. A learned potential cooled each from a melt, at 10 K/ps from 1,900 to 700 K, at no pressure. r²SCAN relaxed the cells to zero pressure, though a cube keeps a shear stress of about 1 GPa, and aged them: it put a vacancy (neutral, and +2) or a proton at each O, or a hydride beside each metal atom, relaxed, undid that and relaxed again, and kept any form that was over 0.04 eV lower with no O–O or metal–metal bond. A wider search can still find lower ones. A sputtered or ALD film isn't made so, and its structure may differ.", "known_errors": "At 14 sites of seven such defects in two compositions, r²SCAN's search was repeated with about twice the starts and paths. Two, of F and Cl in an O's place, found lower starts and hadn't ended. Of the others' 14 lowest barriers, eight stayed within 0.05 eV, and six fell, by 3 to 23%, so a lower hop is often missed. Converged again in cells four times as large, in r²SCAN at the lower cutoff, 13 barriers moved by 0.06 eV (root mean square; 4% of their mean), and one of them by about 20%. Another, which moves 26 atoms, didn't converge there. At the same structures, 94 r²SCAN barriers, none of them O₂'s, differed in VASP by 0.05 eV (root mean square; 4% of their mean), and the oxide ion's by 9%. Against the RPA at the same structures, 131 barriers of F, Cl, N₂ and the oxide ion differed by 8% in r²SCAN, 4% in HSE06, 5% in DD-PBE0 and 14% in HISS (root mean squares, over their mean of 1.3 eV). These defects' prefactors weren't tested, and nor was the harmonic approximation.", "lab_check": "We know of no measured barrier or rate that is surely this defect's, so these values are unchecked.", "cell": {"atoms": "In42 Ga14 Zn14 O98", "side_Å": 13.07, "film's_density_g/cm³": 6.27}, "site": "cell 5, site 107 (In3Zn), an O that was chosen at random, apart from its cell's others", "charges": [{"charge": "+1", "start": {"it_is": "a chloride ion", "its_anions": [{"atom": "Cl", "its_metals_(and_how_many_O_each_has)": "In at 2.52 Å (4 O), Zn at 2.60 Å (3 O), In at 2.65 Å (5 O), Zn at 2.74 Å (4 O)", "Bader_charge_e": -0.65}]}, "search": "39 relaxations at neighbouring places, 40 NEBs and 37 saddles, some of which may be the same", "hops": [{"hop": "Cl moves to another place", "its_move_Å": 3.06, "its_metals": {"kept": "Zn", "lost": "In2Zn", "gained": "In3"}, "from_its_site_at_the_start_and_the_end_Å": [0.5, 3.4], "an_O_ends_within_1_Å_of_where_it_was": false, "saddles_on_the_way": 3, "film's_change": {"furthest_move": "Cl by 3.06 Å", "move_over_0.5_Å": "1 Cl, 5 O and 1 In", "bonds_broken": "6 In–O, 2 Ga–O and 1 Zn–O", "bonds_made": "3 In–O and 1 Zn–O"}, "saddle": {"its_unstable_mode_moves_most": "Cl", "its_anions": [{"atom": "Cl", "its_metals_(and_how_many_O_each_has)": "Zn at 2.32 Å (3 O), In at 2.55 Å (5 O)", "Bader_charge_e": -0.67}], "atoms_within_3.5_Å_of_the_moving_Cl_xyz": "Cl 0.00 0.00 0.00; Zn 1.66 1.44 -0.73; In -2.46 0.61 0.28; O 1.45 -2.28 -0.23; O -1.20 -2.46 1.03; O -1.54 1.86 1.69; In 1.35 -1.64 -2.28; In 0.69 -2.43 1.84; O 0.41 3.01 -0.80; O 2.34 0.32 -2.09; In -0.87 0.45 3.16; O -2.34 2.10 -1.16", "imaginary_wavenumber_cm⁻¹": 75}, "end": {"it_is": "a chloride ion", "its_anions": [{"atom": "Cl", "its_metals_(and_how_many_O_each_has)": "Zn at 2.33 Å (3 O), In at 2.70 Å (5 O), In at 2.74 Å (5 O), In at 2.91 Å (5 O)", "Bader_charge_e": -0.67}]}, "end_over_the_start_eV": {"r²SCAN": 1.48, "HSE06": 1.58, "DD-PBE0": 1.59, "HISS": 1.66, "HSE06, relaxed": 1.56}, "barrier_eV": {"r²SCAN": 1.87, "HSE06": 1.95, "DD-PBE0": 1.96, "HISS": 2.01, "HSE06, relaxed": 1.95}, "barrier's_range_across_methods": {"eV": 0.15, "percent_of_their_mean": 8}, "zero-point_change_eV": -0.03, "rates": {"100 °C": {"prefactor_THz": 45.0, "log10_of_the_rate_per_second": {"r²SCAN": -11.6, "HSE06": -12.7, "DD-PBE0": -12.8, "HISS": -13.5, "HSE06, relaxed": -12.7}, "range_in_decades": 2.0}, "250 °C": {"prefactor_THz": 41.0, "log10_of_the_rate_per_second": {"r²SCAN": -4.4, "HSE06": -5.2, "DD-PBE0": -5.2, "HISS": -5.8, "HSE06, relaxed": -5.2}, "range_in_decades": 1.4}, "400 °C": {"prefactor_THz": 39.0, "log10_of_the_rate_per_second": {"r²SCAN": -0.4, "HSE06": -1.0, "DD-PBE0": -1.1, "HISS": -1.5, "HSE06, relaxed": -1.0}, "range_in_decades": 1.1}}}], "barriers_of_the_other_hops_that_were_found,_in_r²SCAN_at_the_lower_cutoff_eV": [2.29, 2.38, 2.46, 2.77, 3.26, 3.66], "notes": ["While its hops were searched, it settled 0.17 eV under the first search's lowest form, in r²SCAN, and they start from there.", "r²SCAN's search also met a minimum 0.34 eV under the start, with the defect 3.8 Å away and 15 of the atoms moved by over 0.5 Å. That may be a gain of the film's own."]}], "note_on_the_runs": "A run of rough relaxations has up to four, with the time of all and the steps of the longest.", "run_times": ["rough r²SCAN relaxations of a search, in our DFT code, 11 runs (168 atoms): 343 to 2,954 s each on 4 vCPUs (AMD EPYC, AMD EPYC 9755, Intel Xeon).", "rough r²SCAN bands, with their saddles and descents, in our DFT code, 40 runs (168 atoms): 345 to 7,206 s each on 4 vCPUs (AMD EPYC, AMD EPYC 9755, Intel Xeon).", "r²SCAN saddle search and single point, in our DFT code (168 atoms): 430 s on 8 vCPUs (Intel Xeon).", "single points in HSE06, DD-PBE0, HISS, with the search for lower states, in our DFT code, 2 runs (168 atoms): 47 to 52 s each on one H100.", "HSE06 saddle search and single point, in our DFT code (168 atoms): 31 s on one H100.", "r²SCAN relaxation and single point, in our DFT code (168 atoms): 734 s on 8 vCPUs (Intel Xeon).", "HSE06 relaxation and single point, in our DFT code (168 atoms): 33 s on one H100.", "the whole cell's rough r²SCAN force constants, by finite differences, in our DFT code, 2 runs (168 atoms): 187 to 211 s each on one H100."]}